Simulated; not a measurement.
{"property": "segregation of a dopant, solute or vacancy to a planar fault", "host": "Rh", "host_structure": "fcc", "fault": "top of the slip by 1/6[1 1 -2] on (1 1 1)", "guest": "Mg on a site of Rh", "series": ["Guests on sites of Rh at the top of the slip by 1/6[1 1 -2] on (1 1 1) in fcc Rh"], "definition": "A segregation energy is that of the cell with the guest at a site, less that with it at the reference, 9.9 Å from the fault's middle. A negative one means that the fault binds the guest. The crystal has slipped by 0.56 of the vector, where its energy is highest, so a negative one lowers the barrier to slip.", "method": "r²SCAN, with plane waves and PAW, in a fixed periodic cell of 120 sites, in which the faults lie 22 Å apart and the guest 9.3 Å from its images. The learned potential PET-MAD, which knows no charge, relaxed 15 starts, with the guest or its neighbours pushed off each site. r²SCAN relaxed every atom, from each ideal site, keeping each start's symmetry, with each atomic plane's centre held sideways. The plane waves faded out smoothly about a cutoff of 450 eV, with Gaussian smearing of 0.2 eV, and energies are taken to zero width. It was relaxed on 4×4×1 k-points, and its energy is on 7×7×2. The DFT code's search for lower electronic states ran on each final structure, on the coarser mesh, and included magnetic ones. PBEsol and RPBE repeated the main sites as single points on r²SCAN's structures, at 360 and 360 eV. The structures were scaled by 0.995 for PBEsol and 1.014 for RPBE, which brings the pure host to that functional's own volume. There is no spin–orbit coupling, and no vibration or temperature. Neighbours are listed out to 3.28 Å, or to 1.22 times the nearest one's distance if that is more.", "known_errors": "These segregation energies haven't been checked against measurements. Wider or longer cells, or denser k-meshes, moved the energies of ten substitutional solutes in nonmagnetic elemental metals by 0.005 eV (5%) on average, and at most by 0.02. Larger cells weren't tried in compounds. A search with three times the starts and no symmetry changed one of 13 cases drawn at random, none of them an interstitial, by over 0.01 eV. That was Ni in TiN, by 0.06, which can leave its site in several directions. A metal's expansion is an estimate, corrected by the finer mesh's stress and a guessed stiffness, and can differ by 0.05 Å from its relaxed structure's.", "segregation_energy_on_the_site_nearest_the_fault's_middle_eV": {"r2SCAN": -0.116, "PBEsol": -0.14, "RPBE": -0.118}, "agreement": "The methods agree on the sign. They span 0.024, or 19% of their mean size.", "sites": [{"height_ang": -1.14, "segregation_energy_eV": {"r2SCAN": -0.116, "PBEsol": -0.14, "RPBE": -0.118}, "r2SCAN": {"without_the_guest": {"neighbours_ang": "2 Rh at 2.649, 3 Rh at 2.680, 6 Rh at 2.688, 1 Rh at 3.193", "bader_charge_e": -0.01}, "neighbours_ang": "2 Rh at 2.651, 2 Rh at 2.699, 4 Rh at 2.705, 2 Rh at 2.723, 1 Rh at 2.747, 1 Rh at 3.130, 1 Rh at 3.265", "move_off_the_site_ang": 0.05, "bader_charge_e": 1.61, "segregation_on_the_coarser_mesh_eV": -0.116}}, {"height_ang": -3.32, "segregation_energy_eV": {"r2SCAN": -0.061, "PBEsol": -0.043, "RPBE": -0.044}, "r2SCAN": {"without_the_guest": {"neighbours_ang": "3 Rh at 2.680, 9 Rh at 2.687", "bader_charge_e": 0.01}, "neighbours_ang": "6 Rh at 2.693, 2 Rh at 2.696, 1 Rh at 2.700, 3 Rh at 2.713", "move_off_the_site_ang": 0.01, "bader_charge_e": 1.62, "segregation_on_the_coarser_mesh_eV": -0.075}}, {"height_ang": -5.52, "segregation_energy_eV": {"r2SCAN": 0.037}, "r2SCAN": {"without_the_guest": {"neighbours_ang": "12 Rh at 2.687", "bader_charge_e": 0.0}, "neighbours_ang": "2 Rh at 2.692, 4 Rh at 2.697, 4 Rh at 2.706, 2 Rh at 2.710", "move_off_the_site_ang": 0.01, "bader_charge_e": 1.61, "segregation_on_the_coarser_mesh_eV": 0.032}}, {"height_ang": -7.71, "segregation_energy_eV": {"r2SCAN": 0.016}, "r2SCAN": {"without_the_guest": {"neighbours_ang": "12 Rh at 2.688", "bader_charge_e": 0.0}, "neighbours_ang": "6 Rh at 2.696, 5 Rh at 2.708, 1 Rh at 2.712", "move_off_the_site_ang": 0.0, "bader_charge_e": 1.61, "segregation_on_the_coarser_mesh_eV": 0.014}}, {"height_ang": -9.91, "role": "the reference", "stands_at_eV": 0.0, "r2SCAN": {"without_the_guest": {"neighbours_ang": "12 Rh at 2.688", "bader_charge_e": 0.0}, "neighbours_ang": "6 Rh at 2.696, 6 Rh at 2.708", "move_off_the_site_ang": 0.0, "bader_charge_e": 1.61}}], "change_in_the_fault's_energy_for_each_percent_of_those_sites_mJ_per_m2": {"about": "It's an estimate for dilute guests spread at random, with no segregation. One part sums the energies on the 6 atomic planes of Rh nearest the fault, and is uncertain by about 2.5, from the reference alone. The other is from the fault's own stress, as each per cent changes the lattice by +0.037%, taken as alike along all axes.", "r2SCAN": -7.3, "its_parts": {"from_the_sites": -7.2, "from_the_lattice": -0.1}}, "relaxation_volume_at_the_reference_from_the_cell's_pressure_r2SCAN_ang3": 1.5, "clean_fault_r2SCAN": {"energy_mJ_per_m2": 496, "expansion_along_the_normal_ang": 0.06, "volume_for_each_site_ang3": 13.77}, "perfect_crystal_r2SCAN": {"space_group": "Fm-3m (225)", "unstrained_cell_to_which_the_indices_refer": {"a_ang": 3.801, "b_ang": 3.801, "c_ang": 3.801, "alpha": 90.0, "beta": 90.0, "gamma": 90.0}, "bulk_modulus_at_fixed_shape_and_sites_GPa": 281}, "structures_r2SCAN": {"about": "The atoms are those nearest the guest, in Å from it, with z along the fault's normal.", "cell_ang": [[8.063, -4.655, 0.0], [0.0, 9.311, 0.0], [-0.591, 1.21, 22.007]], "at_a_height_of_-1.14_ang": ["Mg 0.000 0.000 0.000", "Rh -0.605 1.238 2.264", "Rh 0.770 -1.144 2.266", "Rh 2.698 -0.003 -0.051", "Rh 1.346 2.338 -0.052", "Rh -2.703 0.004 -0.063", "Rh -1.348 -2.343 -0.062", "Rh 1.339 -2.353 -0.050", "Rh -1.368 2.335 -0.052", "Rh 1.341 -0.781 -2.237", "Rh -0.007 1.553 -2.238", "Rh -1.354 -0.781 -2.259", "Rh -1.926 -1.111 2.203", "Rh 2.073 1.198 2.220", "Rh 2.672 1.543 -2.227", "Rh -0.003 -3.095 -2.227", "Rh -2.683 1.546 -2.228", "Rh -0.596 -3.447 2.225", "Rh -3.284 1.210 2.224", "Rh 0.749 3.531 2.226", "Rh 3.432 -1.116 2.228", "Rh -0.596 -0.344 4.402", "Rh -1.943 3.534 2.231", "Rh 2.089 -3.451 2.231", "Rh 4.021 -2.329 -0.052", "Rh -0.006 4.647 -0.054", "Rh 4.026 -0.780 -2.236", "Rh -1.345 3.877 -2.237", "Rh 2.685 -3.104 -2.236", "Rh -2.695 -3.104 -2.237"], "at_the_reference": ["Mg 0.000 0.000 0.000", "Rh -1.348 -2.332 0.000", "Rh 1.349 -2.333 0.001", "Rh 1.348 2.335 -0.001", "Rh 2.696 0.002 0.000", "Rh -2.696 0.001 -0.001", "Rh -1.348 2.336 -0.001", "Rh 1.351 -0.777 -2.213", "Rh 0.000 -1.559 2.213", "Rh -1.350 0.782 2.213", "Rh -1.351 -0.779 -2.214", "Rh 1.353 0.783 2.213", "Rh 0.001 1.562 -2.213", "Rh 0.000 -3.091 -2.187", "Rh 2.677 -1.545 2.187", "Rh -2.678 -1.545 2.187", "Rh 2.678 1.547 -2.187", "Rh -2.677 1.547 -2.187", "Rh 0.000 3.094 2.186", "Rh -4.031 -2.326 0.000", "Rh 0.001 -4.654 -0.001", "Rh -2.690 -3.100 -2.196", "Rh 2.691 -3.101 -2.196", "Rh -4.032 0.781 2.194", "Rh -4.031 2.330 0.000", "Rh 2.691 3.103 2.195", "Rh 4.033 -0.779 -2.195", "Rh 1.342 -3.881 2.195", "Rh -2.691 3.103 2.195", "Rh 1.343 0.776 -4.393"]}, "run_times": ["r²SCAN relaxation of the perfect crystal, in the DFT code (1 atoms): 13 s on 8 vCPUs (AMD EPYC).", "r²SCAN single points of the perfect crystal, in the DFT code (10 atoms): 175 s on 8 vCPUs (AMD EPYC).", "r²SCAN relaxations and single points along a slip, in the DFT code, 2 runs (10 atoms): 179 to 1,861 s each on 16 vCPUs (AMD EPYC).", "a search of a guest's sites and forms on the learned potential PET-MAD (120 atoms): 40 s on 16 vCPUs (AMD EPYC).", "r²SCAN runs of the wide cell without a guest, in the DFT code, 2 runs (120 atoms): 798 to 1,125 s each on 16 vCPUs (AMD EPYC, Intel Xeon).", "r²SCAN relaxation and single point of a guest at one site, in the DFT code, 5 runs (120 atoms): 1,410 to 2,764 s each on 16 vCPUs (AMD EPYC, Intel Xeon).", "PBEsol search for the perfect crystal's volume, in the DFT code (1 atoms): 7 s on 8 vCPUs (AMD EPYC).", "PBEsol single points on r²SCAN's structures, in the DFT code, 3 runs (120 atoms): 948 to 3,244 s each on 16 vCPUs (Intel Xeon).", "RPBE search for the perfect crystal's volume, in the DFT code (1 atoms): 8 s on 8 vCPUs (AMD EPYC).", "RPBE single points on r²SCAN's structures, in the DFT code, 3 runs (120 atoms): 998 to 1,762 s each on 16 vCPUs (Intel Xeon)."]}